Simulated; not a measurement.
{"formula": "Ti3Te5", "space_group": "P-1", "property": "a calculation that gave no result", "of": {"calculation": "a slab", "settings": {"faces": 3, "most_electrons": 2100, "hybrid_electrons": 1200, "states": true, "thickness": 12, "hybrid": false}, "face": "(-3 1 3)", "cut": "1 of 2"}, "method": {"name": "a slab, for the crystal as relaxed in r²SCAN+rVV10", "program": "dft"}, "notes": ["The remaining notes are on the crystal's structure and ground state.", "r²SCAN+rVV10 can give a metal moments that are too large, or that the real one lacks, and can choose the wrong order."], "structure": {"cell": {"a": 6.722, "b": 7.472, "c": 9.249, "alpha": 105.54, "beta": 111.1, "gamma": 90.35}, "sites": [["Ti", "1a", 0, 0, 0], ["Ti", "1e", 0.5, 0.5, 0], ["Ti", "2i", 0.0977, 0.7165, 0.1999], ["Ti", "2i", 0.313, 0.1034, 0.6017], ["Te", "2i", 0.0202, 0.9328, 0.6959], ["Te", "2i", 0.1805, 0.4496, 0.6987], ["Te", "2i", 0.2218, 0.3536, 0.1124], ["Te", "2i", 0.3885, 0.8587, 0.0923], ["Te", "2i", 0.4136, 0.7432, 0.5016]], "relaxed_in": "r²SCAN+rVV10", "starting_structure": "a guess, made by putting other elements into another crystal's structure, and relaxing or resizing it with learned potentials"}, "ground_state": {"method": "r²SCAN+rVV10", "program": "dft", "energy_above_hull_meV_per_atom": 10, "magnetic_order": "ferromagnetic"}, "notes_on_the_results": {"notes": ["The slab of (-3 1 3) gave no values. A run needed more time or memory than it was given."]}, "run_times": {"this_calculation": ["The learned potential PET-OMat, first guess at the structure, which DFT may not use (16 atoms): 14 s on 4 vCPUs (AMD EPYC).", "The learned potential PET-OMat, screening and relaxations of candidate slabs, 3 runs (at most 96 atoms): from 46 s (1 face) to 8.2 min (22 faces) on 16 vCPUs (AMD EPYC), summing to 10 min.", "r²SCAN+rVV10 relaxation in a fixed cell (32 atoms, 24 k-points, spin-polarised, cell with vacuum, 4 steps): 62 min on 16 vCPUs (Intel Xeon).", "r²SCAN+rVV10 relaxation in a fixed cell, 3 runs (spin-polarised, cell with vacuum): from 3.2 h (64 atoms, 12 k-points, 5 steps) to 4.4 h (96 atoms, 8 k-points, 11 steps) on 32 vCPUs (AMD EPYC), summing to 11 h.", "r²SCAN+rVV10 single point, 4 runs (spin-polarised): from 9.4 min (16 atoms, 594 k-points) to 33 min (32 atoms, 54 k-points, cell with vacuum) on 16 vCPUs (Intel Xeon), summing to 95 min.", "r²SCAN+rVV10 single point, 4 runs (spin-polarised): from 14 min (32 atoms, 330 k-points) to 1.9 h (64 atoms, 30 k-points, cell with vacuum) on 32 vCPUs, summing to 3.7 h.", "r²SCAN+rVV10 relaxation in a fixed cell, with its SCF unconverged, 3 runs (spin-polarised, cell with vacuum): from 22 min (64 atoms, 12 k-points) to 4.7 h (96 atoms, 8 k-points) on 32 vCPUs, summing to 6.4 h.", "r²SCAN+rVV10 relaxation in a fixed cell, out of memory (96 atoms, 8 k-points, spin-polarised, cell with vacuum): 7 s on 32 vCPUs (Intel Xeon).", "Together these used 729 vCPU-hours."]}}